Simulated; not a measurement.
{"formula": "RaSrMgP2", "space_group": "Cmc2_1", "property": "effective masses", "method": {"name": "r²SCAN+rVV10 without spin–orbit coupling or phonons, as the bare bands' conductivity masses, averaged over each edge's carriers at 300 K", "program": "The DFT code and BoltzTraP2 26.3.1", "known_error": "In our tests against HSE06 with spin–orbit coupling, r²SCAN's mean masses were 8% off for the electrons of 12 semiconductors and 13% off for the holes of nine, which were mostly too light."}, "notes": ["A carrier's mass is the harmonic mean over directions.", "The distance to the next band is the least at one k-point, among the states within 0.1 eV of the edge.", "Coordinates of k are in the reciprocal axes of the conventional cell.", "The remaining notes are on the crystal's structure and ground state.", "Nearly all the compounds of Ra from which the hull is built are copies of like elements' compounds, so a missing competing phase is likelier than usual.", "The gap in r²SCAN+rVV10 is typically 20 to 30% too narrow, by our tests."], "values": {"electron_mass_mₑ": 0.4, "electron_masses_by_direction_mₑ": {"along a": 0.21, "along c": 0.67, "along b": 0.86}, "electron_density_of_states_mass_mₑ": 0.48, "effective_density_of_conduction_states_at_300_K_per_cm3": 8.3e+18, "conduction_bottom_at": "zone-boundary point k = (0, 1, 0)", "distance_to_the_next_conduction_band_eV": 0.91, "hole_mass_mₑ": 0.69, "hole_masses_by_direction_mₑ": {"along c": 0.39, "along a": 0.96, "along b": 1.3}, "hole_density_of_states_mass_mₑ": 0.82, "effective_density_of_valence_states_at_300_K_per_cm3": 1.9e+19, "valence_top_at": "Γ", "distance_to_the_next_valence_band_eV": 0.03}, "structure": {"cell": {"a": 4.465, "b": 17.548, "c": 7.454}, "sites": [["Ra", "4a", 0, 0.2022, 0], ["Sr", "4a", 0, 0.0314, 0.3086], ["Mg", "4a", 0, 0.4101, 0.1555], ["P", "4a", 0, 0.1589, 0.5748], ["P", "4a", 0, 0.4466, 0.5122]], "relaxed_in": "r²SCAN+rVV10", "starting_structure": "a guess, made by putting other elements into another crystal's structure, with its cell estimated from like compounds, by learned potentials and a fit to DFT's volumes"}, "ground_state": {"method": "r²SCAN+rVV10", "program": "dft", "energy_above_hull_meV_per_atom": 0, "magnetic_order": "none"}, "run_times": {"this_property": ["r²SCAN+rVV10 single point with band energies, 2 runs (10 atoms, 36 k-points): 27 s (bands at 1 k-point) and 72 s (bands at 42 k-points) on 4 vCPUs (Intel Xeon).", "r²SCAN+rVV10 single point with band energies, 5 runs (10 atoms, 36 k-points): from 29 s to 64 s (both of those: bands at 320 k-points) on 16 vCPUs, summing to 3.5 min.", "BoltzTraP2, band interpolation and Boltzmann transport (10 atoms, 6 bands, 569 irreducible k-points): 20 s on 4 vCPUs (AMD EPYC).", "Together these used 64 vCPU-minutes."]}}